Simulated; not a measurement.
{"property": "ideal tensile strength", "host": "CoSn", "host_structure": "CoSn-type", "load": "tension along [0 0 0 1]", "series": ["Ideal strengths of CoSn-type CoSn", "The ideal strength of CoSn-type crystals in tension along [0 0 0 1]"], "definition": "The crystal is stretched along [0 0 0 1], which is z, with its atoms and the other five stresses relaxed. The x axis is along [2 -1 -1 0]. The ideal strength is the first peak of the true stress against the engineering strain, along a path that keeps the cell's periodicity and the symmetry that the load leaves. It is an upper bound for a crystal with no defects, and real ones usually fail far below it.", "method": "r²SCAN, PBEsol and RPBE each relaxed the crystal and followed its own path, in VASP 6.6.1 (a patched build), in a cell of 6 atoms with 972 k-points and Methfessel–Paxton smearing of 0.2 eV. All values are from plane waves to 600 eV and the PAW datasets Co_sv_GW and Sn_d_GW. Stresses were corrected for the basis's Pulay stress. An optimiser of ours relaxed whatever the load's symmetry leaves free, until what was left should change the stress by about 1% or 0.02 GPa, though a point, even the peak, can be some 6% high where the crystal is about to give way. The highest point was then nudged, within that symmetry, and relaxed again more tightly. A fall of under 2% or 0.12 GPa isn't counted as a peak. The peak is the highest calculated point, so its strain can be off by half a step, and its stress can be about 2% low. The runs had no spin. r²SCAN's path was tested near its highest stress, and further back if it was unstable there. The test took the phonons by finite displacements (Phonopy), at the 6 wavevectors of a supercell of 36 atoms with 125 k-points, and long waves in every direction from the elastic constants under that stress. It misses instabilities at other wavevectors, and any that has healed by that strain. Wavevectors are in the conventional cell's reciprocal vectors. A long wave's stiffness isn't given where a phonon at Γ is imaginary. There is no spin–orbit coupling, zero-point motion or temperature.", "known_errors": "On the cases calculated so far, the main method missed its check against published measurements, most of them taken from abstracts or at second hand: the limit in tension should be at least the strength of the best whiskers, nanowires and sheets, and was 2.4 times that at the median of 31 axes. But it was over 10% below in 5, mostly fcc metals along [1 1 0], whose measurements are themselves doubtful. Over all, the order was right in 84% of the pairs whose measurements differ by over 30%. In a sample of cases, a finer k-mesh with less smearing moved most peaks by under 1%, but several metals' by up to 7%. Where a curve pauses, the mesh can also decide whether that pause counts as the first peak, and so change the value severalfold. Single points in a second code, our DFT code, on the same structures gave most peak stresses within 2%, and all over 1 GPa within 6%. A metal's first slope is less certain than its peak. ", "doubts": ["Some of these results are doubtful; see the notes after them."], "peak_stress_GPa": {"r2SCAN": 23.1, "PBEsol": 22.9, "RPBE": 18.3}, "agreement": "The methods span 4.8 GPa, or 22% of their mean size.", "strain_at_the_peak_percent": {"r2SCAN": 20.0, "PBEsol": 20.0, "RPBE": 17.5}, "how_the_path_ends": {"r2SCAN, PBEsol and RPBE": "The stress passes through a smooth peak."}, "earlier_instability": "In r²SCAN the path becomes unstable at very roughly 10.8% strain and 18.8 GPa, which is 81% of its highest stress, by a soft phonon at Γ. The tests place it only between 18.0 and 22.8 GPa. Beyond that the crystal would leave this path. It may fail there, or turn into a less symmetric form that carries more, which wasn't followed.", "peak_stress_over_modulus_under_this_load_r2SCAN": 0.084, "unstrained_crystal": {"space_group": "P6/mmm (191)", "conventional_cell_to_which_the_indices_refer": {"r2SCAN": {"a_ang": 5.246, "c_ang": 4.181, "gamma": 120.0}, "PBEsol": {"a_ang": 5.222, "c_ang": 4.167, "gamma": 120.0}, "RPBE": {"a_ang": 5.341, "c_ang": 4.264, "gamma": 120.0}}, "modulus_under_this_load_from_the_elastic_constants_r2SCAN_GPa": 274, "the_same_from_a_parabola_through_the_path's_first_three_points_r2SCAN_GPa": 275, "structure_r2SCAN": {"cell_ang": [[5.246, 0.0, 0.0], [-2.623, 4.543, 0.0], [0.0, 0.0, 4.181]], "atoms_ang": ["Co 2.623 0.000 0.000", "Co -1.311 2.272 0.000", "Co 1.311 2.272 0.000", "Sn 0.000 0.000 0.000", "Sn 0.000 3.029 2.090", "Sn 2.623 1.514 2.090"]}}, "path_r2SCAN": {"columns": ["strain_percent", "stress_GPa", "energy_meV_per_atom", "volume_change_percent", "strain_along_x_percent", "strain_along_y_percent", "the_Co–Sn_bond_that_stretches_most_ang"], "rows": ["0.0 | -0.01 | 0.0 | 0.0 | 0.0 | 0.0 | 2.581", "1.0 | 2.62 | 1.4 | 0.6 | -0.2 | -0.2 | 2.597", "2.5 | 6.11 | 8.1 | 1.5 | -0.5 | -0.5 | 2.62", "5.0 | 11.0 | 30.0 | 3.2 | -0.9 | -0.9 | 2.659", "7.5 | 15.0 | 63.1 | 4.8 | -1.3 | -1.3 | 2.699", "10.0 | 18.0 | 104.8 | 6.5 | -1.6 | -1.6 | 2.74", "12.5 | 20.3 | 152.7 | 8.2 | -1.9 | -1.9 | 2.781", "15.0 | 21.9 | 205.1 | 9.9 | -2.2 | -2.2 | 2.823", "17.5 | 22.8 | 260.2 | 11.7 | -2.5 | -2.5 | 2.866", "20.0 | 23.1 | 316.5 | 13.4 | -2.8 | -2.8 | 2.909", "22.5 | 23.0 | 372.8 | 15.1 | -3.0 | -3.0 | 2.952", "25.0 | 22.2 | 427.6 | 16.8 | -3.3 | -3.3 | 2.995"]}, "tests_of_stability_r2SCAN": {"columns": ["strain_percent", "lowest_phonon", "stiffness_of_the_softest_long_wave_GPa"], "rows": ["10.0 | 1.02 THz at Γ | 35.1", "17.5 | 3.13i THz at q = (0.667, -0.333, 0.5) | –"]}, "path_PBEsol_strain_percent_and_stress_GPa": "0.0 0.01; 1.0 2.48; 2.5 5.91; 5.0 11.0; 7.5 15.1; 10.0 18.2; 12.5 20.5; 15.0 22.0; 17.5 22.8; 20.0 22.9; 22.5 22.3", "path_RPBE_strain_percent_and_stress_GPa": "0.0 0.0; 1.0 2.06; 2.5 4.91; 5.0 9.08; 7.5 12.4; 10.0 14.9; 12.5 16.6; 15.0 17.8; 17.5 18.3; 20.0 18.2; 22.5 17.6", "at_the_highest_stress_r2SCAN": {"space_group": "P6/mmm (191)", "stresses_xx_yy_zz_yz_xz_xy_GPa_tension_positive": [0.0, 0.0, 23.1, 0.0, 0.0, 0.0], "bonds_in_the_cell_with_their_lengths_unstrained_and_here_ang": ["12 Co–Sn: 2.58 to 2.91", "6 Co–Co: 2.62 to 2.55", "6 Co–Sn: 2.62 to 2.55", "3 Sn–Sn: 3.03 to 2.94"], "structure": {"cell_ang": [[5.1, 0.0, 0.0], [-2.55, 4.417, 0.0], [0.0, 0.0, 5.017]], "atoms_ang": ["Co 2.550 0.000 0.000", "Co -1.275 2.208 0.000", "Co 1.275 2.208 0.000", "Sn 0.000 0.000 0.000", "Sn 0.000 2.945 2.509", "Sn 2.550 1.472 2.509"]}}, "notes_on_the_results": {"doubts": ["r²SCAN gave no further test of stability, so it's less certain than usual where the instability begins. Its run crashed, or ran out of time or memory.", "At the highest stress, r²SCAN has a state with moments of up to 1.74 μB that is 196.4 meV an atom lower. On the same structure its stress is about 9.94 GPa, against 23.1 without spin."]}, "run_times": ["r²SCAN relaxation of the crystal, in VASP (6 atoms): 855 s on 32 vCPUs (AMD EPYC).", "r²SCAN relaxations along the path, in VASP (6 atoms): 1,205 s on 32 vCPUs (Intel Xeon).", "r²SCAN single point at the peak, and a trial of moments, in VASP (6 atoms): 320 s on 32 vCPUs (Intel Xeon).", "r²SCAN phonons and stiffness of the unstrained crystal, in VASP (36 atoms): 24,338 s on 32 vCPUs (AMD EPYC).", "r²SCAN phonons and stiffness of the strained crystal, in VASP, 2 runs (36 atoms): 25,293 to 28,847 s each on 32 vCPUs (AMD EPYC, Intel Xeon).", "phonons and stiffness of the strained crystal, in VASP, with no result as it passed its time limit: 36,004 s on 32 vCPUs (AMD EPYC).", "PBEsol relaxation of the crystal, in VASP (6 atoms): 140 s on 32 vCPUs (AMD EPYC).", "PBEsol relaxations along the path, in VASP (6 atoms): 692 s on 32 vCPUs (AMD EPYC).", "RPBE relaxation of the crystal, in VASP (6 atoms): 189 s on 32 vCPUs (Intel Xeon).", "RPBE relaxations along the path, in VASP (6 atoms): 596 s on 32 vCPUs (AMD EPYC)."]}